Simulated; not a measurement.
{"series": "Adsorption of the compounds MF6 on bare CoSi₂(111), ending in a Si–Co–Si trilayer", "what_changes": "the central atom M", "about": "These values are gathered from the members' own records, and the series may have further members that aren't given here. A pair of members is compared in the methods that have both. The methods disagree on it if two put it in opposite orders, each by more than any stated margin, and it's otherwise too close to tell if one is within that margin. Signs are counted likewise. A percentage is null where the mean size is within the margin. Agreement between methods doesn't show that they're right.", "quantities": [{"quantity": "adsorption energy, in eV", "methods_and_checks": ["Plane-wave PAW DFT, with one adsorbate in a periodic slab's cell. A learned potential proposed the poses, r²SCAN+rVV10 relaxed the best, and the other functionals took its lowest structure, which they relaxed again on metals and left as it was elsewhere, so another form may be lower in them. Each value is for the lowest structure found in which the adsorbate stays whole, counted from the clean slab and the free adsorbate, and is negative for binding. A member that reacted in every start, or in effect in its lowest structure, is missing. Reactions weren't searched for and no barrier was calculated, so a member with no remark on a lower product may be only metastable too. Members can also differ in their cell, as each one's coverage shows, and unlike surfaces in their slab's thickness and in how fully they're ended."], "members": [{"member": "SF6", "note": "0.9 per nm²; no bond to the surface; the search also met a lower product of a reaction, at -5.48 eV in r²SCAN+rVV10; its class is unchecked against measurements", "r²SCAN+rVV10": -0.22, "rev-vdW-DF2": -0.18, "vdW-DF2": -0.22}, {"member": "MoF6", "note": "0.9 per nm²; F bonded to the surface's Si at 1.69 Å, with 3 Mo–F bonds much stretched; the search also met a lower product of a reaction, at -3.44 eV in r²SCAN+rVV10; its class is unchecked against measurements; its own record has a doubt", "r²SCAN+rVV10": -2.92, "rev-vdW-DF2": -1.88, "vdW-DF2": -2.03}, {"member": "WF6", "note": "0.9 per nm²; F bonded to the surface's Si at 1.72 Å, with 3 W–F bonds much stretched; the search also met a lower product of a reaction, at -1.99 eV in r²SCAN+rVV10; its class is unchecked against measurements; its own record has a doubt", "r²SCAN+rVV10": -0.87, "rev-vdW-DF2": -0.07, "vdW-DF2": -0.34}], "agreement": {"margin": 0.05, "all methods": {"on_each_member's_sign": {"agree": 3, "disagree": 0}, "on_each_pair's_order": {"agree": 2, "disagree": 1}}, "rev-vdW-DF2 against r²SCAN+rVV10": {"on_each_member's_sign": {"agree": 3, "disagree": 0}, "on_each_pair's_order": {"agree": 2, "disagree": 1}, "mean_difference": 0.627, "mean_absolute_difference_as_percent_of_the_mean_size": 46.9, "mean_absolute_difference_in_changes_between_members_as_percent_of_their_mean_size": 37.0}, "vdW-DF2 against r²SCAN+rVV10": {"on_each_member's_sign": {"agree": 3, "disagree": 0}, "on_each_pair's_order": {"agree": 3, "disagree": 0}, "mean_difference": 0.473, "mean_absolute_difference_as_percent_of_the_mean_size": 35.4, "mean_absolute_difference_in_changes_between_members_as_percent_of_their_mean_size": 33.0}}}]}